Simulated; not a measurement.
{"material": "Pmc2₁ AlInN₂(010) [wurtzite (10-10)] on 4H SiC(11-20)", "family": "junctions of semiconductors and insulators", "design": {"substrate": "SiC 4H", "film": "AlInN2", "fit": 1}, "method": "One abrupt interface between two stoichiometric slabs in vacuum, at 0 K, with the film strained to the substrate. Indices are on the axes of each space group's standard setting. Each crystal was relaxed beforehand in r²SCAN+rVV10 in VASP. The learned potential PET-MAD ranked its faces and endings, and with D3 chose the arrangement, and but for magnetic metals and some other magnets set the film's thinning and inner displacements and each slab's far face, which DFT holds as they are. r²SCAN+rVV10 in our DFT code (PAW, 480 eV, dipole correction) relaxed up to 6 Å on each side of the interface, and the same atoms of each slab alone, for up to three pairs of endings. The values are those of the pair with the highest work of separation less the cost of its two cuts, which is the potential's less what the bare slabs gain in DFT. Band edges are those of the unstrained bulk crystals in HSE06, plus any spin–orbit shift from r²SCAN in VASP, lined up by the atoms' potentials in each slab's middle, and followed to the interface along any field there.", "check_against_measurements": {"summary": "The valence offsets were compared with published measurements on 103 pairs, whatever face was measured, and the conduction offsets on 40, many of them derived from measured gaps. They were 0.91 and 0.93 eV off (root mean square). Half of the valence offsets were within 0.38 eV, but 19 missed by over 1 eV, and the worst by 3.9 eV. Sorted afterwards, those with a face that is said to be made neutral by a partly filled plane, or with a warning of a field, did no better than predicting no change, and those with a gap of over 6 eV were about 1.2 eV off. The work and the dipole are unchecked. About a fifth of the library was added after this comparison: most of its magnets, ordered alloys and semimetals, every crystal of over 24 atoms, and those with Pr, Nd or a noble gas.", "properties": {"valence offset": {"bar": "missed, with a mean error in a change of 0.92 eV, against a bar of 0.35 and 1.76 for predicting no change", "least_change_taken_as_resolved": "0.95 eV"}, "conduction offset": {"bar": "missed, with a mean error in a change of 0.70 eV, against a bar of 0.35 and 1.42 for predicting no change", "least_change_taken_as_resolved": "0.95 eV"}}}, "warnings": ["Under this face, AlInN₂'s ordered cell has planes with unlike shares of In and Al, where a random alloy's are alike. So its bare levels and the values belong to this ordering and ending, and needn't be the alloy's.", "AlInN₂ is a small ordered cell, which stands for a crystal whose mixed atoms are usually disordered. Its gap and band edges may differ from a random one's by a few tenths of an eV.", "Nothing tests how far the two crystals would react in time, or whether this interface could be grown. Other faces, endings or oxygen contents can give very different values."], "substrate": {"formula": "SiC", "space_group": "P6_3mc (4H)", "lattice_lengths_A": [3.074, 3.074, 10.063], "face": "(11-20)", "cells_in_the_ending": 1, "outer_planes_before_relaxing": "Si₄C₄, Si₄C₄ at 1.5 Å", "on_the_relaxed_bare_face": "each element's outermost atom lies at a depth of 0.0 Å for C and 0.2 Å for Si", "hse06_gap_eV": 3.14, "r2scan_rvv10_gap_without_spin_orbit_coupling_eV": 2.57, "spin_orbit_coupling_included": false, "bare_ionisation_energy_eV": 6.57, "bare_electron_affinity_eV": 3.43}, "film": {"formula": "AlInN2", "space_group": "Pmc2_1", "lattice_lengths_A": [3.288, 5.762, 5.368], "face": "(010)", "cells_in_the_ending": 1, "outer_planes_before_relaxing": "InN, AlN at 1.0 Å, AlN at 2.7 Å", "on_the_relaxed_bare_face": "each element's outermost atom lies at a depth of 0.0 Å for N, 0.1 Å for In and 0.7 Å for Al", "note": "The lattice lengths are the unstrained crystal's, and the bare levels the strained film's.", "hse06_gap_eV": 2.51, "r2scan_rvv10_gap_without_spin_orbit_coupling_eV": 1.75, "spin_orbit_coupling_included": true, "bare_ionisation_energy_eV": 6.0, "bare_electron_affinity_eV": 3.49}, "fit": "3 cells of AlInN₂(010) on 1 of SiC(11-20), with [001] along [1-100], in 53.6 Å² and 192 atoms; the film is strained by +2.0% and −0.8% in the plane and −0.4% along its normal", "values": {"valence_offset_eV": -0.32, "conduction_offset_eV": -0.95, "work_of_separation_J_per_m2": 2.75, "shortest_distance_across_A": 1.59, "interface_dipole_eV": -0.89, "alignment": "staggered (type II), with the lower conduction edge in AlInN₂ and the higher valence edge in SiC"}, "standard_errors": {}, "definitions": {"valence_offset_eV": "The film's valence edge less the substrate's.", "conduction_offset_eV": "The film's conduction edge less the substrate's.", "work_of_separation_J_per_m2": "The energy to part the interface into two relaxed slabs, with the film still strained.", "shortest_distance_across_A": "The shortest distance between an atom of the substrate and one of the film.", "interface_dipole_eV": "How far joining raises the film's levels against the substrate's, from where a common vacuum level puts them."}, "search": ["the learned potential PET-MAD, with D3's dispersion, relaxed 32 placings, and has a work of separation of 2.74 J/m² for this one", "SiC ends, before relaxing and in one cell of its face, in Si₄C₄, Si₄C₄ at 1.5 Å", "AlInN₂ ends, before relaxing and in one cell of its face, in InN, AlN at 1.0 Å, AlN at 2.7 Å", "AlInN₂'s indices are on its ordered cell's axes, and its (010) is the (10-10) face of its parent wurtzite"], "other_endings": [], "bonding": "shortest distance across 1.59 Å (N–C, the film's atom first); contacts within 1.17 times their covalent radii and 0.7 Å of both atoms' shortest: N–C 1.9 per nm² at 1.59 Å, N–Si 3.7 per nm² at 1.76–1.77 Å, In–C 3.7 per nm² at 2.20–2.25 Å, In–Si 3.7 per nm² at 2.44–2.87 Å", "structure": {"cell_A": [[5.324, 0.0, 0.0], [0.0, 10.063, 0.0], [0.0, 0.0, 53.76]], "symbols": "Si Si Si Si C C C C Si Si Si Si C C C C Si Si Si Si C C C C Si Si Si Si C C C C Si Si Si Si C C C C Si Si Si Si C C C C Si Si Si Si C C C C Si Si Si Si C C C C Si Si Si Si C C C C Si Si Si Si C C C C Si Si Si Si C C C C Si Si Si Si C C C C In N Al N N Al N In In N Al N N Al N In In N Al N N Al N In In N Al N N Al N In In N Al N N Al N In In N Al N N Al N In In N Al N N Al N In In N Al N N Al N In In N Al N N Al N In In N Al N N Al N In In N Al N N Al N In In N Al N N Al N In", "substrate_atoms": 96, "positions_from_the_learned_potential_A": [[2.85, 0.12, 7.38], [2.47, 5.15, 7.39], [1.08, 2.62, 7.41], [4.24, 7.65, 7.41], [2.64, 1.85, 7.14], [2.68, 6.88, 7.14], [0.9, 4.35, 7.22], [4.42, 9.38, 7.22], [0.02, 10.05, 8.66], [5.3, 5.02, 8.66], [3.54, 2.51, 8.63], [1.78, 7.54, 8.63], [5.3, 1.87, 8.68], [0.02, 6.9, 8.68], [3.55, 4.39, 8.68], [1.77, 9.42, 8.68], [2.67, 10.06, 10.24], [2.65, 5.03, 10.24], [0.88, 2.52, 10.25], [4.44, 7.55, 10.25], [2.66, 1.89, 10.22], [2.66, 6.92, 10.22], [0.87, 4.41, 10.23], [4.45, 9.44, 10.23], [0.0, 10.06, 11.77], [5.32, 5.03, 11.77], [3.55, 2.51, 11.76], [1.78, 7.54, 11.76], [5.32, 1.88, 11.77], [0.0, 6.91, 11.77], [3.55, 4.41, 11.76], [1.78, 9.44, 11.76], [2.66, 10.06, 13.3], [2.66, 5.03, 13.3], [0.89, 2.52, 13.3], [4.44, 7.55, 13.3], [2.66, 1.88, 13.3], [2.66, 6.92, 13.3], [0.89, 4.41, 13.3], [4.44, 9.44, 13.3], [0.0, 10.06, 14.84], [0.0, 5.03, 14.84], [3.55, 2.52, 14.84], [1.77, 7.55, 14.84], [0.0, 1.88, 14.84], [0.0, 6.92, 14.84], [3.55, 4.41, 14.84], [1.77, 9.44, 14.84], [2.66, 10.06, 16.38], [2.66, 5.03, 16.38], [0.89, 2.52, 16.38], [4.44, 7.55, 16.38], [2.66, 1.88, 16.38], [2.66, 6.92, 16.38], [0.89, 4.41, 16.38], [4.44, 9.44, 16.38], [0.0, 10.06, 17.91], [0.0, 5.03, 17.91], [3.55, 2.52, 17.91], [1.77, 7.55, 17.91], [0.0, 1.88, 17.91], [0.0, 6.92, 17.91], [3.55, 4.41, 17.91], [1.77, 9.44, 17.91], [2.67, 0.0, 19.43], [2.66, 5.02, 19.44], [0.88, 2.51, 19.48], [4.44, 7.55, 19.44], [2.66, 1.88, 19.44], [2.67, 6.91, 19.42], [0.88, 4.41, 19.47], [4.44, 9.44, 19.46], [0.01, 0.0, 21.01], [5.31, 5.01, 21.03], [3.54, 2.52, 20.97], [1.76, 7.55, 20.9], [5.32, 1.89, 21.06], [5.31, 6.91, 20.97], [3.54, 4.4, 20.97], [1.79, 9.44, 20.96], [2.71, 0.02, 22.48], [2.64, 5.0, 22.5], [0.87, 2.51, 22.67], [4.4, 7.57, 22.5], [2.64, 1.88, 22.48], [2.66, 6.88, 22.44], [0.87, 4.4, 22.62], [4.46, 9.45, 22.55], [0.05, 9.93, 24.17], [5.23, 5.16, 24.12], [3.55, 2.57, 23.94], [1.52, 7.63, 23.61], [5.24, 1.78, 24.3], [5.27, 6.97, 24.0], [3.56, 4.44, 23.97], [1.8, 9.37, 23.91], [4.82, 8.83, 46.49], [2.77, 8.83, 46.62], [2.31, 0.44, 45.86], [0.43, 0.44, 45.64], [3.1, 0.44, 44.09], [4.97, 0.44, 43.9], [0.16, 8.83, 43.1], [2.34, 8.83, 43.03], [4.99, 8.83, 41.0], [2.81, 8.82, 40.91], [2.31, 0.44, 40.06], [0.43, 0.45, 39.93], [3.09, 0.45, 38.36], [4.97, 0.44, 38.22], [0.14, 8.82, 37.38], [2.32, 8.83, 37.29], [4.99, 8.83, 35.26], [2.81, 8.82, 35.17], [2.31, 0.44, 34.33], [0.43, 0.45, 34.19], [3.09, 0.45, 32.62], [4.97, 0.44, 32.48], [0.14, 8.82, 31.64], [2.32, 8.83, 31.55], [5.0, 8.76, 29.49], [2.8, 8.78, 29.43], [2.28, 0.44, 28.73], [0.42, 0.46, 28.53], [3.08, 0.52, 27.11], [4.93, 0.56, 26.89], [5.04, 9.18, 25.71], [2.8, 8.95, 25.83], [4.82, 2.12, 46.49], [2.77, 2.12, 46.62], [2.31, 3.8, 45.86], [0.43, 3.8, 45.64], [3.1, 3.8, 44.09], [4.97, 3.8, 43.9], [0.16, 2.12, 43.1], [2.34, 2.12, 43.03], [4.99, 2.12, 41.0], [2.81, 2.12, 40.91], [2.31, 3.8, 40.06], [0.43, 3.8, 39.93], [3.09, 3.8, 38.36], [4.97, 3.8, 38.22], [0.14, 2.12, 37.38], [2.32, 2.12, 37.29], [4.99, 2.12, 35.26], [2.81, 2.12, 35.17], [2.31, 3.8, 34.33], [0.43, 3.8, 34.19], [3.09, 3.8, 32.62], [4.97, 3.8, 32.48], [0.14, 2.12, 31.64], [2.32, 2.12, 31.55], [4.97, 2.14, 29.59], [2.81, 2.12, 29.51], [2.35, 3.81, 28.7], [0.48, 3.77, 28.5], [3.21, 3.77, 27.08], [5.04, 3.72, 26.81], [0.17, 2.09, 25.81], [2.33, 2.12, 26.01], [4.82, 5.47, 46.49], [2.77, 5.47, 46.62], [2.31, 7.15, 45.86], [0.43, 7.15, 45.64], [3.1, 7.15, 44.09], [4.97, 7.15, 43.9], [0.16, 5.47, 43.1], [2.34, 5.47, 43.03], [4.99, 5.48, 41.0], [2.81, 5.47, 40.91], [2.31, 7.15, 40.06], [0.43, 7.16, 39.93], [3.09, 7.16, 38.36], [4.97, 7.15, 38.22], [0.14, 5.47, 37.38], [2.32, 5.48, 37.29], [4.99, 5.48, 35.26], [2.81, 5.47, 35.17], [2.31, 7.15, 34.33], [0.43, 7.16, 34.19], [3.09, 7.16, 32.62], [4.97, 7.15, 32.48], [0.14, 5.47, 31.64], [2.32, 5.48, 31.55], [5.02, 5.53, 29.46], [2.82, 5.52, 29.44], [2.33, 7.14, 28.5], [0.46, 7.17, 28.19], [3.18, 7.08, 26.76], [5.05, 7.16, 26.37], [0.37, 5.17, 25.81], [2.54, 5.29, 25.79]], "relaxed_positions_A": [[2.85, 0.12, 7.38], [2.47, 5.15, 7.39], [1.08, 2.62, 7.41], [4.24, 7.65, 7.41], [2.64, 1.85, 7.14], [2.68, 6.88, 7.14], [0.9, 4.35, 7.22], [4.42, 9.38, 7.22], [0.02, 10.05, 8.66], [5.3, 5.02, 8.66], [3.54, 2.51, 8.63], [1.78, 7.54, 8.63], [5.3, 1.87, 8.68], [0.02, 6.9, 8.68], [3.55, 4.39, 8.68], [1.77, 9.42, 8.68], [2.67, 10.06, 10.24], [2.65, 5.03, 10.24], [0.88, 2.52, 10.25], [4.44, 7.55, 10.25], [2.66, 1.89, 10.22], [2.66, 6.92, 10.22], [0.87, 4.41, 10.23], [4.45, 9.44, 10.23], [0.0, 10.06, 11.77], [5.32, 5.03, 11.77], [3.55, 2.51, 11.76], [1.78, 7.54, 11.76], [5.32, 1.88, 11.77], [0.0, 6.91, 11.77], [3.55, 4.41, 11.76], [1.78, 9.44, 11.76], [2.66, 10.06, 13.3], [2.66, 5.03, 13.3], [0.89, 2.52, 13.3], [4.44, 7.55, 13.3], [2.66, 1.88, 13.3], [2.66, 6.92, 13.3], [0.89, 4.41, 13.3], [4.44, 9.44, 13.3], [0.0, 10.06, 14.84], [0.0, 5.03, 14.84], [3.55, 2.52, 14.84], [1.77, 7.55, 14.84], [0.0, 1.88, 14.84], [0.0, 6.92, 14.84], [3.55, 4.41, 14.84], [1.77, 9.44, 14.84], [2.66, 10.06, 16.38], [2.66, 5.03, 16.38], [0.89, 2.52, 16.38], [4.44, 7.55, 16.38], [2.66, 1.88, 16.38], [2.66, 6.92, 16.38], [0.89, 4.41, 16.38], [4.44, 9.44, 16.38], [0.0, 10.06, 17.91], [0.0, 5.03, 17.91], [3.55, 2.52, 17.91], [1.77, 7.55, 17.91], [0.0, 1.88, 17.91], [0.0, 6.92, 17.91], [3.55, 4.41, 17.91], [1.77, 9.44, 17.91], [2.67, 0.0, 19.44], [2.66, 5.02, 19.45], [0.88, 2.51, 19.48], [4.44, 7.55, 19.44], [2.66, 1.88, 19.44], [2.67, 6.91, 19.43], [0.88, 4.41, 19.47], [4.45, 9.44, 19.46], [0.02, 0.01, 21.01], [5.31, 5.01, 21.03], [3.54, 2.51, 20.97], [1.76, 7.55, 20.92], [5.32, 1.89, 21.06], [5.31, 6.91, 20.98], [3.54, 4.4, 20.97], [1.79, 9.44, 20.96], [2.71, 0.02, 22.49], [2.65, 5.0, 22.51], [0.87, 2.5, 22.67], [4.41, 7.58, 22.51], [2.65, 1.88, 22.48], [2.67, 6.88, 22.45], [0.87, 4.39, 22.63], [4.46, 9.45, 22.56], [0.06, 9.93, 24.18], [5.23, 5.16, 24.12], [3.52, 2.55, 23.98], [1.54, 7.62, 23.64], [5.24, 1.78, 24.3], [5.27, 6.97, 24.02], [3.56, 4.44, 23.98], [1.8, 9.37, 23.91], [4.79, 8.83, 46.52], [2.75, 8.83, 46.65], [2.29, 0.45, 45.89], [0.41, 0.45, 45.67], [3.08, 0.45, 44.12], [4.95, 0.45, 43.93], [0.14, 8.84, 43.14], [2.32, 8.83, 43.06], [4.97, 8.84, 41.03], [2.78, 8.83, 40.94], [2.28, 0.45, 40.1], [0.41, 0.46, 39.96], [3.07, 0.46, 38.39], [4.95, 0.45, 38.25], [0.12, 8.83, 37.41], [2.3, 8.84, 37.32], [4.97, 8.84, 35.29], [2.78, 8.83, 35.2], [2.28, 0.45, 34.36], [0.41, 0.46, 34.22], [3.07, 0.46, 32.65], [4.95, 0.45, 32.52], [0.12, 8.83, 31.67], [2.3, 8.84, 31.58], [4.98, 8.77, 29.5], [2.78, 8.78, 29.46], [2.26, 0.44, 28.76], [0.41, 0.47, 28.56], [3.07, 0.52, 27.14], [4.91, 0.57, 26.9], [5.04, 9.18, 25.73], [2.78, 8.97, 25.85], [4.79, 2.13, 46.52], [2.75, 2.12, 46.65], [2.29, 3.8, 45.89], [0.41, 3.8, 45.67], [3.08, 3.8, 44.12], [4.95, 3.8, 43.93], [0.14, 2.13, 43.14], [2.32, 2.13, 43.06], [4.97, 2.13, 41.03], [2.78, 2.12, 40.94], [2.28, 3.8, 40.1], [0.41, 3.81, 39.96], [3.07, 3.81, 38.39], [4.95, 3.8, 38.25], [0.12, 2.12, 37.41], [2.3, 2.13, 37.32], [4.97, 2.13, 35.29], [2.78, 2.12, 35.2], [2.28, 3.8, 34.36], [0.41, 3.81, 34.22], [3.07, 3.81, 32.65], [4.95, 3.8, 32.52], [0.12, 2.12, 31.67], [2.3, 2.13, 31.58], [4.95, 2.15, 29.61], [2.79, 2.13, 29.54], [2.33, 3.82, 28.72], [0.47, 3.78, 28.52], [3.2, 3.79, 27.11], [5.03, 3.73, 26.81], [0.16, 2.1, 25.84], [2.3, 2.13, 26.05], [4.79, 5.48, 46.52], [2.75, 5.48, 46.65], [2.29, 7.16, 45.89], [0.41, 7.16, 45.67], [3.08, 7.16, 44.12], [4.95, 7.16, 43.93], [0.14, 5.48, 43.14], [2.32, 5.48, 43.06], [4.97, 5.48, 41.03], [2.78, 5.48, 40.94], [2.28, 7.16, 40.1], [0.41, 7.16, 39.96], [3.07, 7.17, 38.39], [4.95, 7.16, 38.25], [0.12, 5.48, 37.41], [2.3, 5.48, 37.32], [4.97, 5.48, 35.29], [2.78, 5.48, 35.2], [2.28, 7.16, 34.36], [0.41, 7.16, 34.22], [3.07, 7.17, 32.65], [4.95, 7.16, 32.52], [0.12, 5.48, 31.67], [2.3, 5.48, 31.58], [5.0, 5.54, 29.47], [2.8, 5.53, 29.47], [2.32, 7.15, 28.51], [0.44, 7.18, 28.21], [3.16, 7.1, 26.78], [5.04, 7.17, 26.35], [0.37, 5.18, 25.83], [2.53, 5.3, 25.79]], "largest_force_eV_per_A": 0.039}, "run_times": ["structure search with the learned potential PET-MAD and D3 (192 atoms): 516 s on 16 vCPUs (AMD EPYC).", "r²SCAN+rVV10 potentials and edges of a bulk crystal in our DFT code, 2 runs (8 atoms): 5 to 9 s each on 16 vCPUs (AMD EPYC).", "HSE06 band edges of a bulk crystal in our DFT code, 2 runs (8 atoms): 6 to 9 s each on 16 vCPUs (AMD EPYC).", "r²SCAN+rVV10 relaxation of a slab in our DFT code, 3 runs (96 to 192 atoms): 70 to 430 s each on 16 vCPUs (Intel Xeon).", "r²SCAN+rVV10 single point of a slab in our DFT code, 3 runs (96 to 192 atoms): 41 to 165 s each on 16 vCPUs (Intel Xeon)."]}